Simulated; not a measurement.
{"material": "Fm-3m Pd(111) on R-3c Al₂O₃(0001)", "family": "metals on semiconductors and insulators", "design": {"substrate": "Al2O3", "film": "Pd", "fit": 1}, "method": "One abrupt interface between two stoichiometric slabs in vacuum, at 0 K, with the film strained to the substrate. Indices are on the axes of each space group's standard setting. Each crystal was relaxed beforehand in r²SCAN+rVV10 in VASP. The learned potential PET-MAD ranked its faces and endings, and with D3 chose the arrangement, and but for magnetic metals and some other magnets set the film's thinning and inner displacements and each slab's far face, which DFT holds as they are. r²SCAN+rVV10 in our DFT code (PAW, 480 eV, dipole correction) relaxed up to 6 Å on each side of the interface, and the same atoms of each slab alone, for up to three pairs of endings. The values are those of the pair with the highest work of separation less the cost of its two cuts, which is the potential's less what the bare slabs gain in DFT. Band edges are those of the unstrained bulk crystals in HSE06, plus any spin–orbit shift from r²SCAN in VASP, lined up by the atoms' potentials in each slab's middle, and followed to the interface along any field there.", "check_against_measurements": {"summary": "The barriers were compared with published measurements on 249 pairs, whatever face was measured and with a pair's two barriers related by its measured gap, and were 0.45 eV off for electrons and 0.53 for holes (root mean square), with the largest misses on wide gaps. Their differences between two substrates under one metal beat predicting none, though for electrons only narrowly without the gaps of over 5 eV, but those between two metals on one substrate didn't: they were 0.44 eV off against 0.38, though 70% of those measured at 0.2 eV or more had the right sign. The works were compared with those of 62 pairs, mostly from liquid drops on ceramics or glass and then raised by 28% (the median by which the solid metals' calculated surface energies exceed their liquids' measured surface tensions), and were 0.76 J/m² too high on average, most of all on nitrides, SiC and diamond, and their differences were worse than predicting none (1.04 against 0.54 J/m²). The dipole is unchecked. Where two metals' barriers were calculated to differ by 0.65 eV or more, the measured difference was typically a third of that, so a ranking of metals is the calculation's, and may not hold in real contacts. The 25 electron barriers that were calculated at 0.6 eV or less, with 1.5 eV or more for holes, were 0.5 eV too low on average. About a fifth of the library was added after this comparison: most of its magnets, ordered alloys and semimetals, every crystal of over 24 atoms, and those with Pr, Nd or a noble gas. Eleven electron barriers with those metals, seven of them Cr's, were then 0.77 eV off, or 0.43 without Cr on BN, which was 2.2 eV too low. Three more were stopped unfinished.", "properties": {"electron barrier": {"bar": "missed, with an error in a change of substrate of 0.63 eV, against a bar of 0.40 and 1.31 for predicting no change", "least_change_taken_as_resolved": "0.65 eV"}, "hole barrier": {"bar": "missed, with an error in a change of substrate of 0.80 eV, against a bar of 0.40 and 1.71 for predicting no change", "least_change_taken_as_resolved": "0.8 eV"}}, "failed": {"a barrier's change between two metals on one substrate": "an error of 0.44 eV, against a bar of 0.40 and 0.38 for predicting no change", "work of separation": "an error in a change of 1.04 J/m², against a bar of 0.45 and 0.54 for predicting no change"}}, "known_limit": "Against measurements of liquid metals on crystals with a gap, this method's works of separation did worse than predicting no change. They are those of ideal, clean faces, and can be many times the measured ones, above all on diamond, SiC and nitrides. Our DFT code often warns that a k-mesh, which is shifted off Γ, lacks the crystal's symmetry. For 107 bulk crystals with that warning, the HSE06 gaps were within 0.1 eV of VASP's. Its effect on the slabs is untested.", "warnings": ["Nothing tests whether the two crystals would react, or whether this interface could be grown. Other faces, endings or oxygen contents can give very different values."], "substrate": {"formula": "Al2O3", "space_group": "R-3c", "lattice_lengths_A": [4.749, 4.749, 12.952], "face": "(0001)", "cells_in_the_ending": 1, "outer_planes_before_relaxing": "Al, O₃ at 0.8 Å, Al at 1.7 Å, Al at 2.2 Å", "hse06_gap_eV": 8.2, "r2scan_rvv10_gap_without_spin_orbit_coupling_eV": 7.18, "spin_orbit_coupling_included": false, "bare_ionisation_energy_eV": 7.6, "bare_electron_affinity_eV": -0.6}, "film": {"formula": "Pd", "space_group": "Fm-3m", "lattice_lengths_A": [3.897, 3.897, 3.897], "face": "(111)", "cells_in_the_ending": 1, "outer_planes_before_relaxing": "Pd, Pd at 2.3 Å", "note": "The lattice lengths are the unstrained crystal's, and the bare levels the strained film's.", "bare_work_function_eV": 5.35}, "fit": "3 cells of Pd(111) on 1 of Al₂O₃(0001), with [1-21] along [1-210], in 19.5 Å² and 58 atoms; the film is strained by −0.5% and −0.5% in the plane and +0.7% along its normal", "values": {"electron_barrier_eV": 5.3, "hole_barrier_eV": 2.89, "work_of_separation_J_per_m2": 1.62, "shortest_distance_across_A": 2.47, "interface_dipole_eV": 0.64}, "standard_errors": {}, "definitions": {"electron_barrier_eV": "The substrate's conduction edge less the Fermi level.", "hole_barrier_eV": "The Fermi level less the substrate's valence edge.", "work_of_separation_J_per_m2": "The energy to part the interface into two relaxed slabs, with the film still strained.", "shortest_distance_across_A": "The shortest distance between an atom of the substrate and one of the film.", "interface_dipole_eV": "How far joining raises the film's levels against the substrate's, from where a common vacuum level puts them."}, "search": ["the learned potential PET-MAD, with D3's dispersion, relaxed 32 placings, and has a work of separation of 1.87 J/m² for this one", "Al₂O₃ ends, before relaxing and in one cell of its face, in Al, O₃ at 0.8 Å, Al at 1.7 Å, Al at 2.2 Å"], "other_endings": [], "bonding": "shortest distance across 2.47 Å (Pd–O, the film's atom first); contacts within 1.17 times their covalent radii and 0.7 Å of both atoms' shortest: Pd–Al 15.4 per nm² at 2.57–2.59 Å", "structure": {"cell_A": [[4.749, 0.0, 0.0], [-2.375, 4.113, 0.0], [0.0, 0.0, 43.2]], "symbols": "Al O O O Al Al O O O Al Al O O O Al Al O O O Al Al O O O Al Al O O O Al Al O O O Al Al O O O Al Pd Pd Pd Pd Pd Pd Pd Pd Pd Pd Pd Pd Pd Pd Pd Pd Pd Pd", "substrate_atoms": 40, "positions_from_the_learned_potential_A": [[0.0, 2.74, 7.09], [0.8, 1.27, 7.29], [3.25, 0.06, 7.29], [3.07, 2.78, 7.28], [2.37, 1.37, 8.17], [2.37, 4.11, 8.43], [1.64, 0.09, 9.43], [3.85, 1.37, 9.43], [1.63, 2.65, 9.43], [0.0, 2.74, 10.31], [2.37, 1.37, 10.76], [0.73, 4.0, 11.61], [-1.45, 2.74, 11.61], [0.73, 1.48, 11.61], [2.37, 4.11, 12.45], [0.0, 2.74, 12.93], [1.65, 2.85, 13.77], [-0.92, 4.11, 13.77], [4.02, 1.26, 13.77], [2.37, 1.37, 14.61], [0.0, 0.0, 15.09], [3.1, 2.63, 15.93], [0.92, 1.37, 15.93], [3.1, 0.11, 15.93], [-0.0, 2.74, 16.76], [2.37, 1.37, 17.25], [-0.73, 1.48, 18.09], [1.45, 2.74, 18.09], [-0.73, 4.0, 18.09], [4.75, 0.0, 18.93], [-0.0, 2.74, 19.42], [0.74, 1.27, 20.25], [3.28, 0.01, 20.25], [3.1, 2.83, 20.25], [2.37, 1.37, 21.24], [0.0, 0.0, 21.51], [1.58, 0.09, 22.39], [3.89, 1.32, 22.39], [1.66, 2.7, 22.39], [0.0, 2.74, 22.89], [0.79, 1.38, 36.11], [-0.0, 2.75, 33.84], [1.58, 0.0, 31.6], [0.79, 1.38, 29.36], [0.0, 2.74, 27.09], [1.62, 2.74, 24.86], [-1.58, 2.75, 36.11], [-0.0, 0.01, 33.84], [-0.79, 1.38, 31.6], [-1.58, 2.75, 29.36], [-0.0, 0.0, 27.13], [1.57, 0.03, 24.87], [3.17, 0.01, 36.11], [2.37, 1.38, 33.84], [1.58, 2.75, 31.6], [0.79, 4.11, 29.36], [2.37, 1.37, 27.13], [3.94, 1.34, 24.86]], "relaxed_positions_A": [[0.0, 2.74, 7.09], [0.8, 1.27, 7.29], [3.25, 0.06, 7.29], [3.07, 2.78, 7.28], [2.37, 1.37, 8.17], [2.37, 4.11, 8.43], [1.64, 0.09, 9.43], [3.85, 1.37, 9.43], [1.63, 2.65, 9.43], [0.0, 2.74, 10.31], [2.37, 1.37, 10.76], [0.73, 4.0, 11.61], [-1.45, 2.74, 11.61], [0.73, 1.48, 11.61], [2.37, 4.11, 12.45], [0.0, 2.74, 12.93], [1.65, 2.85, 13.77], [-0.92, 4.11, 13.77], [4.02, 1.26, 13.77], [2.37, 1.37, 14.61], [0.0, 0.0, 15.09], [3.1, 2.63, 15.93], [0.92, 1.37, 15.93], [3.1, 0.11, 15.93], [0.0, 2.74, 16.76], [2.37, 1.37, 17.25], [-0.73, 1.48, 18.09], [1.45, 2.74, 18.09], [-0.73, 4.0, 18.09], [4.75, -0.0, 18.92], [-0.0, 2.74, 19.4], [0.74, 1.27, 20.26], [3.28, 0.01, 20.26], [3.1, 2.83, 20.26], [2.37, 1.37, 21.24], [-0.0, -0.0, 21.5], [1.57, 0.09, 22.39], [3.88, 1.31, 22.4], [1.66, 2.7, 22.39], [-0.0, 2.74, 22.87], [0.82, 1.42, 36.15], [0.02, 2.79, 33.88], [1.61, 0.05, 31.64], [0.8, 1.4, 29.39], [0.0, 2.75, 27.12], [1.6, 2.71, 24.88], [-1.56, 2.79, 36.15], [0.02, 0.05, 33.88], [-0.77, 1.42, 31.64], [-1.56, 2.77, 29.39], [0.0, 0.01, 27.16], [1.55, 0.0, 24.88], [3.19, 0.05, 36.15], [2.4, 1.42, 33.88], [1.61, 2.79, 31.64], [0.8, 4.13, 29.39], [2.38, 1.38, 27.17], [3.92, 1.32, 24.87]], "largest_force_eV_per_A": 0.054}, "run_times": ["structure search with the learned potential PET-MAD and D3 (58 atoms): 144 s on 16 vCPUs (AMD EPYC).", "r²SCAN+rVV10 potentials and edges of a bulk crystal in our DFT code (10 atoms): 8 s on 16 vCPUs (AMD EPYC).", "HSE06 band edges of a bulk crystal in our DFT code (10 atoms): 20 s on 16 vCPUs (Intel Xeon).", "r²SCAN+rVV10 relaxation of a slab in our DFT code, 3 runs (18 to 58 atoms): 16 to 388 s each on 16 vCPUs (AMD EPYC, Intel Xeon).", "r²SCAN+rVV10 single point of a slab in our DFT code, 3 runs (18 to 58 atoms): 19 to 233 s each on 16 vCPUs (AMD EPYC, Intel Xeon)."]}